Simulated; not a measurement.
{"title": "Ordered monolayers of R–PO(OH)₂ (R = octyl) on bare rutile SnO₂(110)", "method": "Plane-wave PAW DFT in VASP 6.6.1, at 0 K with no vibrations. rev-vdW-DF2 relaxed the structures, and r²SCAN+rVV10, optB88-vdW and BEEF-vdW are single points on those. The three vdW-DFs use VASP's recommended PAW datasets at 500 eV, and r²SCAN+rVV10 harder ones at 600 eV. The single points have real-space projectors, a dipole correction and on a metal a finer mesh of k-points than the relaxations. Smearing is Gaussian, of 0.15 eV on a metal and otherwise 0.03, and energies are extrapolated to none. At each density, rigid molecules with extended chains were packed from random starts, the learned potential PET-MAD-S with D3 relaxed and varied the best of those, and DFT relaxed the lowest few. The free molecule is the lowest of up to four conformers, with its chain extended. A second search on the potential began from the lowest arrangements of the heads and their protons that it had found with ethyl tails.", "known_errors": "This kind of calculation missed our marks against measured monolayers, each of which was compared at its measured density, or else at the one with the lowest energy per molecule. For 33 layers the change of work function was off by 0.5 to 0.6 eV (69 to 87%, by the functional), mostly too negative, which is about as poor as guessing one value. Only 8 of those were measured from a clean face, and there rev-vdW-DF2 was off by 0.4 eV (56%). The tilts of 22 were off by 23° (109%), mostly too large. The thicknesses of 13 were off by 18%, and the densities of 18 by 19%, both mostly too small. The energies are unchecked. A second, harder search of 55 random layers found a packing over 0.1 eV lower for 3 of them, by up to 0.3 eV (16%). It moved their changes of work function, which depend strongly on the packing, by about 0.14 eV (12%) on average, and by up to 1.6 eV. Finer k-points moved 16 layers' energies by at most 0.02 eV (0.3% on average). The layer is a perfect crystal with at most three molecules in its cell, on a flat face. So small a cell can space the heads unevenly, which overstates a layer's crowding. A real layer has disordered chains, domains and pinholes, and may rebuild the face, as thiolates do on Cu, Ag and Au by binding adatoms. The search started from the stated form of the head, with acidic protons free to move, so another form may be lower. No barrier to forming the layer, or to its falling apart, was calculated. The energies leave out the entropy that a gas loses on binding, and any solvent, so they don't by themselves say which density forms. ", "face": {"name": "bare rutile SnO₂(110)", "made": "The slab was cut from the bulk crystal, with 4 trilayers, of which the lowest 2 are held. Its back is bare and relaxed. It keeps the lattice constants of r²SCAN+rVV10, and was relaxed again in each layer's own cell.", "caveat": "Binding on this face changes with the number of layers. On the bare slab, split water is bound about 0.1 eV (6%) more weakly than with five or six."}, "molecule": {"formula": "C₈H₁₉O₃P", "smiles": "OP(=O)(O)CCCCCCCC", "R": "octyl"}, "equation": "R–PO(OH)₂ → RPO₃H* + H*", "notation": "* marks what is on the face, and a negative energy is downhill from the clean face and the gas. The H* is on one of the face's anions. A tilt is from the face's normal, and the thickness runs from the clean face's highest atom to each molecule's highest, both other than H, and is averaged over the cell's molecules. The change of work function is that of the vacuum level over the face, against that under the slab. It leaves out band bending.", "layers": [{"molecules_per_nm²": 4.66, "area_per_molecule_Å²": 21.5, "molecules_in_the_cell": 2, "k_points": "3×3", "energy_of_the_equation_per_molecule_eV": {"rev-vdW-DF2": -3.13, "r²SCAN+rVV10": -3.45, "optB88-vdW": -3.53, "BEEF-vdW": -2.56}, "energy_per_area_in_rev-vdW-DF2_eV_per_nm²": -14.6, "change_of_work_function_eV": {"rev-vdW-DF2": -1.59, "r²SCAN+rVV10": -1.63, "optB88-vdW": -1.59, "BEEF-vdW": -1.52}, "tilt_of_each_tail_degrees": [32, 31], "thickness_Å": 11.3, "gauche_bonds_within_the_cell's_tails": 0, "each_molecule's_bonds_to_the_face_Å": ["none", "O–Sn 2.06, O–Sn 2.12"], "packings_relaxed_with_the_potential": 476, "DFT's_other_packings_above_it_eV_per_molecule": [0.14, 0.21], "doubts": ["Some of these results are doubtful; see the notes after them."], "notes_on_the_results": {"doubts": ["Not every molecule has a bond to the face, going by distances.", "A proton has passed between the cell's heads, which hold 0 and 2 acidic H, so the equation gives only their average form."]}}, {"molecules_per_nm²": 3.11, "area_per_molecule_Å²": 32.2, "molecules_in_the_cell": 2, "k_points": "2×3", "energy_of_the_equation_per_molecule_eV": {"rev-vdW-DF2": -3.83, "r²SCAN+rVV10": -4.28, "optB88-vdW": -4.23, "BEEF-vdW": -3.22}, "energy_per_area_in_rev-vdW-DF2_eV_per_nm²": -11.9, "change_of_work_function_eV": {"rev-vdW-DF2": -1.38, "r²SCAN+rVV10": -1.42, "optB88-vdW": -1.38, "BEEF-vdW": -1.31}, "tilt_of_each_tail_degrees": [54, 60], "thickness_Å": 7.6, "gauche_bonds_within_the_cell's_tails": 0, "each_molecule's_bonds_to_the_face_Å": ["O–Sn 2.10, O–Sn 2.12", "O–Sn 2.07"], "packings_relaxed_with_the_potential": 479, "DFT's_other_packings_above_it_eV_per_molecule": [0.03, 0.05], "doubts": ["Some of these results are doubtful; see the notes after them."], "notes_on_the_results": {"doubts": ["A proton has passed between the cell's heads, which hold 0 and 2 acidic H, so the equation gives only their average form."]}}, {"molecules_per_nm²": 2.33, "area_per_molecule_Å²": 42.9, "molecules_in_the_cell": 1, "k_points": "3×3", "energy_of_the_equation_per_molecule_eV": {"rev-vdW-DF2": -4.21, "r²SCAN+rVV10": -4.8, "optB88-vdW": -4.58, "BEEF-vdW": -3.57}, "energy_per_area_in_rev-vdW-DF2_eV_per_nm²": -9.8, "change_of_work_function_eV": {"rev-vdW-DF2": -1.26, "r²SCAN+rVV10": -1.28, "optB88-vdW": -1.25, "BEEF-vdW": -1.16}, "tilt_of_each_tail_degrees": [66], "thickness_Å": 6.1, "gauche_bonds_within_the_cell's_tails": 0, "each_molecule's_bonds_to_the_face_Å": ["O–Sn 2.06, O–Sn 2.07"], "packings_relaxed_with_the_potential": 240, "DFT's_other_packings_above_it_eV_per_molecule": [0.0, 0.09], "notes_on_the_results": {"doubts": ["Protons moved as it relaxed. In each cell the molecules have given 2 to the face, where by the equation they give 1. The values are of the relaxed structure."]}}], "between_the_densities": {"molecules_per_nm²_with_the_lowest_energy_per_molecule": {"rev-vdW-DF2": 2.33, "r²SCAN+rVV10": 2.33, "optB88-vdW": 2.33, "BEEF-vdW": 2.33}, "one_density_is_within_0.05_eV_of_the_lowest_in_every_method": true, "energy_of_each_added_molecule_eV": {"from 2.33 to 3.11 per nm²": {"rev-vdW-DF2": -2.7, "r²SCAN+rVV10": -2.7, "optB88-vdW": -3.2, "BEEF-vdW": -2.2}, "from 3.11 to 4.66 per nm²": {"rev-vdW-DF2": -1.7, "r²SCAN+rVV10": -1.8, "optB88-vdW": -2.1, "BEEF-vdW": -1.2}}, "note": "An added molecule's energy is a small difference between two layers, which magnifies their errors several times."}, "structure_of_one_layer": {"molecules_per_nm²": 3.11, "cell_Å": [[-9.087, 1.833, 0.0], [1.224, -7.332, 0.0], [0.0, 0.0, 48.0]], "atoms_Å": ["O -4.55 0.92 1.00 held", "Sn -2.62 -1.83 2.57 held", "Sn -2.01 -5.50 2.16 held", "O -2.03 0.10 2.29 held", "O -3.22 -3.77 2.29 held", "O -4.55 0.92 3.62 held", "O -2.62 -1.83 4.56 held", "Sn -4.55 0.92 5.63 held", "Sn -3.93 -2.75 5.90 held", "O -2.76 -4.42 5.74 held", "O -1.26 -6.58 5.75 held", "O -2.62 -1.83 7.17 held", "O -4.55 0.93 7.78", "Sn -2.63 -1.83 9.25", "Sn -2.01 -5.49 9.11", "O -2.06 0.15 9.17", "O -3.19 -3.81 9.19", "O -4.54 0.90 10.46", "O -0.04 -0.01 11.30", "Sn -4.55 0.94 12.54", "Sn -3.92 -2.71 12.68", "O -2.77 -4.40 12.56", "O -1.26 -6.53 12.64", "O -2.61 -1.83 13.97", "O -0.70 -4.58 1.00 held", "Sn -0.00 -0.00 2.57 held", "Sn 0.61 -3.67 2.16 held", "O -7.27 -3.56 2.29 held", "O -0.60 -1.94 2.29 held", "O -0.70 -4.58 3.62 held", "O -0.00 0.00 4.56 held", "Sn -0.70 -4.58 5.63 held", "Sn -1.31 -0.92 5.90 held", "O -0.14 -2.59 5.74 held", "O -7.72 -2.91 5.75 held", "O -0.00 -0.00 7.17 held", "O -0.70 -4.58 7.78", "Sn -0.01 -0.00 9.24", "Sn 0.61 -3.67 9.11", "O -7.30 -3.52 9.20", "O -0.57 -1.98 9.19", "O -0.71 -4.58 10.46", "O -5.21 -3.64 11.32", "Sn -0.72 -4.54 12.55", "Sn -1.35 -0.91 12.66", "O -0.15 -2.56 12.45", "O -7.73 -2.91 12.47", "O 0.06 -0.03 13.95", "O -7.17 -0.92 1.00 held", "Sn -5.24 -3.67 2.57 held", "Sn -5.86 -0.00 2.16 held", "O -4.65 -1.73 2.29 held", "O -5.84 -5.60 2.29 held", "O -7.17 -0.92 3.62 held", "O -5.24 -3.67 4.56 held", "Sn -7.17 -0.92 5.63 held", "Sn -6.56 -4.58 5.90 held", "O -6.61 1.08 5.74 held", "O -5.10 -1.08 5.75 held", "O -5.24 -3.67 7.17 held", "O -7.17 -0.91 7.77", "Sn -5.24 -3.66 9.25", "Sn -5.86 0.01 9.09", "O -4.68 -1.68 9.17", "O -5.81 -5.64 9.22", "O -7.15 -0.92 10.44", "O -2.67 -1.78 11.30", "Sn -7.19 -0.91 12.52", "Sn -6.56 -4.59 12.55", "O -6.61 1.06 12.54", "O -5.13 -1.05 12.69", "O -5.27 -3.72 13.96", "O 1.69 -2.94 14.62", "P 0.86 -4.08 15.36", "O -0.49 -4.36 14.63", "O 1.72 -5.33 15.52", "C 0.51 -3.38 16.98", "C -0.01 -1.94 17.01", "C -0.10 -1.42 18.45", "C -0.48 0.06 18.56", "C -0.63 0.51 20.02", "C -0.96 1.99 20.19", "C -1.13 2.41 21.65", "C -1.52 3.88 21.81", "H 1.17 -6.70 14.71", "H 1.47 -3.45 17.53", "H -0.18 -4.07 17.49", "H -1.00 -1.88 16.52", "H 0.67 -1.29 16.43", "H 0.88 -1.58 18.95", "H -0.83 -2.03 19.01", "H -1.43 0.23 18.01", "H 0.28 0.67 18.04", "H -1.41 -0.10 20.51", "H 0.31 0.28 20.56", "H -0.17 2.60 19.72", "H -1.89 2.22 19.63", "H -0.19 2.21 22.19", "H -1.90 1.77 22.12", "H -1.64 4.16 22.86", "H -2.48 4.09 21.30", "H -0.76 4.54 21.36", "O -3.21 -0.57 15.98", "P -4.38 0.44 15.95", "O -4.60 1.12 14.60", "O -5.72 -0.24 16.42", "C -4.02 1.70 17.17", "C -5.19 2.65 17.45", "C -4.76 3.79 18.38", "C -5.90 4.71 18.80", "C -5.41 5.86 19.68", "C -6.51 6.83 20.11", "C -5.99 7.98 20.98", "C -7.07 8.98 21.37", "H -6.35 -0.51 15.67", "H -3.15 2.25 16.77", "H -3.69 1.19 18.10", "H -6.03 2.09 17.90", "H -5.56 3.07 16.50", "H -3.98 4.39 17.88", "H -4.28 3.36 19.29", "H -6.67 4.13 19.33", "H -6.38 5.12 17.89", "H -4.92 5.45 20.58", "H -4.62 6.41 19.14", "H -7.00 7.25 19.20", "H -7.29 6.28 20.66", "H -5.18 8.51 20.43", "H -5.51 7.56 21.88", "H -6.67 9.81 21.97", "H -7.86 8.49 21.97", "H -7.55 9.41 20.48", "H -2.97 -1.16 15.05", "H -5.86 -3.41 14.72"]}, "run_times": ["rev-vdW-DF2 relaxation of a molecule in VASP, with the learned potential PET-MAD-S choosing the steps, 4 runs (31 atoms): 406 to 775 s each on 32 vCPUs (AMD EPYC).", "single points of a molecule in VASP, in rev-vdW-DF2, optB88-vdW, BEEF-vdW (31 atoms): 419 s on 32 vCPUs (AMD EPYC).", "single points of a molecule in VASP, in r²SCAN+rVV10 (31 atoms): 472 s on 32 vCPUs (AMD EPYC).", "search over packings with the learned potential PET-MAD-S and D3, 20 runs (74 to 134 atoms): 780 to 2,654 s each on 32 vCPUs (AMD EPYC, Intel Xeon).", "rev-vdW-DF2 relaxation in VASP, with the learned potential PET-MAD-S choosing the steps, 12 runs (72 to 134 atoms): 553 to 2,325 s each on 32 vCPUs (AMD EPYC).", "rev-vdW-DF2 relaxation in VASP, with the learned potential PET-MAD-S choosing the steps, 4 runs (48 atoms): 742 to 966 s each on 16 vCPUs (AMD EPYC).", "single points in VASP, in rev-vdW-DF2, optB88-vdW, BEEF-vdW, 4 runs (72 to 134 atoms): 990 to 1,672 s each on 32 vCPUs (AMD EPYC, Intel Xeon).", "single points in VASP, in r²SCAN+rVV10, 6 runs (48 to 134 atoms): 900 to 5,135 s each on 32 vCPUs (AMD EPYC, Intel Xeon).", "single points in VASP, in rev-vdW-DF2, with spin, 3 runs (79 to 134 atoms): 673 to 823 s each on 32 vCPUs (AMD EPYC).", "single points in VASP, in rev-vdW-DF2, optB88-vdW, BEEF-vdW, 2 runs (48 atoms): 1,268 to 2,372 s each on 16 vCPUs (AMD EPYC, Intel Xeon).", "search over packings with the learned potential PET-MAD-S and D3, 10 runs (61 to 79 atoms): 212 to 660 s each on 16 vCPUs (AMD EPYC, Intel Xeon)."]}